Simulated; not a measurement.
{"formula": "Ag2Ru2O7", "space_group": "Fd-3m", "property": "magnetic ordering temperature, exchange couplings and magnons", "method": {"name": "r²SCAN linear response, with a classical Monte Carlo", "program": "The DFT code and UppASD 6.0.2"}, "notes": ["These values belong to the calculated collinear order, which may well not be the real one, and another order would have others.", "The spins are turned slightly, with all the electrons free to relax, and the energy is mapped on E = −Σ J e·e over pairs of unit vectors, so a positive J favours parallel spins.", "The model leaves out anisotropy, which can hold a collinear order against a small gain.", "The Curie–Weiss temperature is much rougher than an ordering temperature, and can have the wrong sign where couplings compete.", "A coupling's neighbours are the number of such pairs that an atom of its first site has, on average.", "An element's sites are numbered as they come in the structure.", "The remaining notes are on the crystal's structure and ground state.", "Without a U, r²SCAN can turn an insulating oxide or halide with moments into a metal.", "r²SCAN can give a metal moments that are too large, or that the real one lacks, and can choose the wrong order."], "caution": "Some of these results are doubtful; see the notes after them.", "structure": {"origin_choice": 2, "cell": {"a": 10.085}, "sites": [["Ag", "16c", 0, 0, 0], ["Ru", "16d", 0.5, 0.5, 0.5], ["O", "8a", 0.125, 0.125, 0.125], ["O", "48f", 0.4311, 0.125, 0.125]], "relaxed_in": "r²SCAN", "starting_structure": "a guess, made by putting other elements into another crystal's structure, and relaxing or resizing it with learned potentials"}, "values": {"curie_temperature_K": null, "mean_field_temperature_K": null, "curie_weiss_temperature_K": -45, "model_keeps_the_order": false, "magnon_bandwidth_meV": null, "mean_spins_with_what_they_induce_μB": {"Ru": 1.69}, "chief_couplings": [{"pair": "Ru–Ru", "distance_Å": 3.57, "neighbours": 3, "spins": "opposed", "J_meV": -12.4}, {"pair": "Ru–Ru", "distance_Å": 3.57, "neighbours": 3, "spins": "parallel", "J_meV": 3.6}, {"pair": "Ru–Ru", "distance_Å": 6.18, "neighbours": 3, "spins": "parallel", "J_meV": 7.7}, {"pair": "Ru–Ru", "distance_Å": 6.18, "neighbours": 9, "spins": "67% opposed", "J_meV": -0.8}, {"pair": "Ru–Ru", "distance_Å": 7.13, "neighbours": 12, "spins": "parallel", "J_meV": {"from": -2.7, "to": 5.8}}, {"pair": "Ru–Ru", "distance_Å": 7.97, "neighbours": 12, "spins": "half opposed", "J_meV": 0.27}, {"pair": "Ru–Ru", "distance_Å": 9.43, "neighbours": 24, "spins": "half opposed", "J_meV": {"from": -0.6, "to": 0.6}}, {"pair": "Ru–Ru", "distance_Å": 12.35, "neighbours": 24, "spins": "parallel", "J_meV": {"from": -0.9, "to": 0.2}}]}, "ground_state": {"method": "r²SCAN", "program": "dft", "energy_above_hull_meV_per_atom": 0, "magnetic_order": "ferrimagnetic"}, "notes_on_the_results": {"notes": ["An oxide or a halide without a gap is often a false metal, whose couplings can be far from the real crystal's.", "In this calculation it is a metal. The moments on Ag (0.17 μB), O1 (0.29 μB) and O2 (0.15 μB) count as induced, and not as spins. Induced moments are by Hirshfeld's partitioning.", "All of one atom's couplings add up to: Ru +87.8 meV. In such a sum each counts as positive where it favours this order. The model fades them out between 12 and 24 Å, and each sum is of the faded ones, though the chief couplings are given whole. Pairs that the crystal's symmetry relates have different couplings in this order, which no Heisenberg model on a rigid lattice would give. One cause may be that the order strains the cell, so that the pairs' lengths differ from those listed by up to 0.04 Å. The couplings are therefore averaged for all but the magnons, and then add up to: Ru +2.73 meV. In the model, parallel spins lie 7.2 meV per spin above this order, with the structure held.", "Cooled in UppASD, the model ends in a spiral or canted state, 18 meV per spin below this order. That gain is 93.1% of the cooled state's energy. In that state the Ru–Ru pairs at 3.57 Å that are opposed in this order have a mean cosine of 0.00, and the Ru–Ru pairs at 7.13 Å that are parallel in this order have a mean cosine of 0.00.", "In a classical Monte Carlo (UppASD) the cooled state orders at 114 K, against 153 K in mean field. Since that state isn't the collinear order that was calculated, neither of its temperatures is given as a value. Couplings from small turns may not hold so far from the calculated order, so they suggest only that turning some spins would lower it. In a ferrimagnet the Curie–Weiss temperature describes only the susceptibility far above the transition, and says little about the transition itself.", "The response is on a k-mesh of 343 points, with a smearing of 0.1 eV.", "A metal's distant couplings converge slowly. In our test on 142 metals of up to 16 atoms, by the force theorem, a k-mesh 1.5 times as fine, with the couplings faded out by 36 Å, changed the mean-field temperature by a median 1%. It changed those stiffnesses and magnon speeds that we would give as values by a median 3%, and one in ten by over 14%, and it reversed the order's stability against small turns in 9 of the metals.", "The remaining notes are on the crystal's structure and ground state.", "In its magnetic order, a distortion strains the crystal by up to 0.4% and shifts atoms by up to 0.09 Å, which is averaged out in the structure that is given.", "The ground state leaves out spin–orbit coupling, which is strong on Ru, and can change or remove the moments, and with them the order and any gap."]}, "run_times": {"this_property": ["r²SCAN single point (22 atoms, 4×4×4 k-mesh, spin-polarised, light settings): 8 s on 4 vCPUs (AMD EPYC).", "r²SCAN single point with exchange couplings (22 atoms, 7×7×7 k-mesh, spin-polarised): 8.8 min on 16 vCPUs (Intel Xeon).", "UppASD, classical Heisenberg Monte Carlo temperature scan with the model's ground state and spin waves (4 spins and 1,852 couplings per cell, supercells of some thousands of spins): 7.5 min on 2 vCPUs (AMD EPYC).", "Together these used 2.6 vCPU-hours."]}}